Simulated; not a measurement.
{"formula": "Gd4OsCl4", "space_group": "C2/c", "property": "effective masses", "method": {"name": "r²SCAN+rVV10 without spin–orbit coupling or phonons, as the bare bands' conductivity masses, averaged over each edge's carriers at 300 K", "program": "The DFT code and BoltzTraP2 26.3.1"}, "notes": ["A carrier's mass is the harmonic mean over directions.", "The distance to the next band is the least at one k-point, among the states within 0.1 eV of the edge.", "Spin–orbit coupling on its heavy atoms can change the masses markedly.", "The moments are held in their order, which a real crystal may have lost at 300 K. Another order, even of nearly the same energy, can halve or double a heavy mass.", "Coordinates of k are in the reciprocal axes of the conventional cell.", "The remaining notes are on the crystal's structure and ground state.", "A non-collinear magnetic order, of which none was calculated, may be lower.", "r²SCAN+rVV10 can choose the wrong magnetic order, or give one to a crystal that really has none."], "caution": "Some of these results are doubtful; see the notes after them.", "values": {"electron_mass_mₑ": 5.0, "electron_masses_by_direction_mₑ": {"at 2° from the normal to the ab plane": 2.0, "at 2° from a": 15, "along b": 36}, "electron_density_of_states_mass_mₑ": 6.8, "effective_density_of_conduction_states_at_300_K_per_cm3": 4.4e+20, "conduction_bottom_at": "zone-boundary point k = (0.5, 0.5, 0)", "distance_to_the_next_conduction_band_of_its_spin_eV": 0.05, "hole_mass_mₑ": 2.0, "hole_masses_by_direction_mₑ": {"along c": 0.75, "along a": 9.8, "along b": 11}, "hole_density_of_states_mass_mₑ": 4.8, "effective_density_of_valence_states_at_300_K_per_cm3": 2.6e+20, "valence_top_at": "zone-boundary point k = (1, 0, 0)", "distance_to_the_next_valence_band_of_its_spin_eV": 0.02}, "structure": {"cell": {"a": 12.259, "b": 12.07, "c": 6.515, "beta": 90.3}, "sites": [["Gd", "8f", 0.0771, 0.1838, 0.4879], ["Gd", "8f", 0.1813, 0.0776, 0.007], ["Os", "4e", 0, 0.9942, 0.25], ["Cl", "8f", 0.1189, 0.3018, 0.0919], ["Cl", "8f", 0.1992, 0.3846, 0.593]], "relaxed_in": "r²SCAN+rVV10", "starting_structure": "a guess, made by putting other elements into another crystal's structure, and relaxing or resizing it with learned potentials"}, "ground_state": {"method": "r²SCAN+rVV10", "program": "dft", "energy_above_hull_meV_per_atom": 0, "magnetic_order": "antiferromagnetic", "kind_of_order_is_decided_in_this_method": false}, "notes_on_the_results": {"notes": ["The valence band comes within 0.02 eV of its top at the zone-boundary point k = (0.5, 0.5, 0) too.", "The gap of these bands, 0.66 eV, is well under HSE06's, 1.11, but HSE06 can overstate the gaps of such compounds, so either may be the nearer.", "The remaining notes are on the crystal's structure and ground state.", "The magnetic order is undecided, since the lowest states are too close to rank with confidence.", "The gap depends on the order: in r²SCAN+rVV10 and on the same k-points, another state, with a net moment of 7.0 μB per formula unit, has a gap that is 0.17 eV narrower.", "At its size, the gap in r²SCAN+rVV10 is typically 20 to 40% too narrow, by our tests, and can be under half the real one."], "on_the_method": {"known_error": "We have no test on magnets or on bands as narrow as its electrons', whose masses depend strongly on the functional, and whose real carriers often hop as small polarons."}}, "run_times": {"this_property": ["r²SCAN+rVV10 single point with band energies, 5 runs (18 atoms, 96 k-points, spin-polarised): from 2.3 min (bands at 37 k-points) to 6.2 min (bands at 320 k-points) on 16 vCPUs (Intel Xeon), summing to 23 min.", "BoltzTraP2, band interpolation and Boltzmann transport (18 atoms, 20 bands, 518 irreducible k-points): 10 s on 4 vCPUs (AMD EPYC).", "Together these used 6.2 vCPU-hours."]}}